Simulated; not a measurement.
{"formula": "CsHP2O6", "space_group": "P-1", "property": "Bader charges", "method": {"name": "r²SCAN, with Bader's analysis of the density", "program": "our DFT code", "known_error": "In our tests on over 100 crystals, our DFT code's and VASP's mean charges of an element differed by 0.01 e in the median, and by about 0.3 e at most, in perchlorates, where our DFT code's match a calculation with all the electrons."}, "notes": ["Sites are numbered by element in the order of the structure's list, and are given only where an element's atoms differ by 0.05 e or more.", "A Bader charge is not an oxidation state: in a salt it's usually smaller, and in an alloy it also counts how the atoms share the space.", "Our own script averages the atoms' charges, and gives any maximum of the density on a bond between two like atoms of a non-metal or metalloid to those atoms.", "The remaining notes are on the crystal's structure and ground state.", "The gap in r²SCAN is typically 20 to 30% too narrow, by our tests."], "caution": "The crystal's structure or ground state is in some doubt; see the notes after the results.", "values": {"mean_charges_e": {"Cs": 0.93, "H": 0.68, "P": 3.86, "O": -1.55}, "charges_of_unlike_sites_e": {"O1": -1.53, "O2": -1.55, "O3": -1.6, "O4": -1.61, "O5": -1.55, "O6": -1.48}, "mean_basin_volumes_Å3": {"Cs": 37.6, "H": 1.2, "P": 3.0, "O": 18.0}}, "structure": {"cell": {"a": 4.626, "b": 8.158, "c": 9.262, "alpha": 93.99, "beta": 106.22, "gamma": 105.37}, "sites": [["Cs", "2i", 0.26, 0.177, 0.3673], ["H", "2i", 0.2773, 0.7038, 0.8955], ["P", "2i", -0.0537, 0.6021, 0.2575], ["P", "2i", 0.5328, 0.2287, 0.8527], ["O", "2i", 0.2225, 0.5856, 0.762], ["O", "2i", 0.0572, 0.7093, 0.4081], ["O", "2i", 0.2661, 0.3115, 0.8681], ["O", "2i", 0.228, 0.6105, 0.1844], ["O", "2i", 0.4255, 0.0767, 0.7352], ["O", "2i", 0.3129, 0.7994, 0.9854]], "relaxed_in": "r²SCAN", "starting_structure": "a guess, made by putting other elements into another crystal's structure, and relaxing or resizing it with learned potentials"}, "ground_state": {"method": "r²SCAN", "program": "our DFT code", "energy_above_hull_meV_per_atom": 0, "magnetic_order": "none"}, "notes_on_the_results": {"notes": ["The basins leave out 5% of the cell, where the density is under 0.001 electrons per bohr³.", "The remaining notes are on the crystal's structure and ground state.", "The crystal's relaxation moved far from the starting structure."]}, "run_times": {"this_property": ["Our DFT code, r²SCAN single point with Bader charges (20 atoms, 128 k-points): 33 s on 16 vCPUs (Intel Xeon)."]}}